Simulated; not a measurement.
{"formula": "Ba4Hf3TiO12", "space_group": "Amm2", "property": "surface energy and band edges", "of": {"face": "(1 1 1)", "terminations": ["half a plane of BaO, with HfO at 0.52 Å beneath it as cut", "half a plane of BaO, with HfO2 at 0.50 Å, BaO at 0.99 Å and 2 O at 1.50 Å beneath it as cut"]}, "method": {"name": "r²SCAN on a slab", "program": "dft"}, "notes": ["The cut leaves half of one plane on each side, and a face that ends in a whole plane can have very different values.", "The cut breaks 25.5 Ba–O (2.83 to 3.07 Å), 5.7 Hf–O (2.08 to 2.09 Å) and 1.4 Ti–O (2.34 Å) bonds per nm², for the two new faces together.", "The slab's two sides differ, so its energy and stress are their means, and any pair of numbers is in the order of the terminations.", "The slab is bare and stoichiometric. A learned potential (PET-OMat) chose its cut.", "The values leave out spin–orbit coupling.", "The remaining notes are on the crystal's structure and ground state.", "In a wide-gap oxide of Ti, V, Nb, Ta, Mo or W, the gap in r²SCAN is typically 0 to 15% below the measured edge of absorption, by our tests."], "caution": "Some of these results are doubtful; see the notes after them.", "structure": {"cell": {"a": 16.438, "b": 5.881, "c": 5.898}, "sites": [["Ba", "4c", 0.1272, 0, 0], ["Ba", "4c", 0.3808, 0, 0.0103], ["Hf", "2a", 0, 0, 0.4995], ["Hf", "4c", 0.2543, 0, 0.501], ["Ti", "2b", 0.5, 0, 0.5349], ["O", "4c", 0.1273, 0, 0.4989], ["O", "4c", 0.3822, 0, 0.4903], ["O", "4d", 0, 0.2501, 0.2495], ["O", "4e", 0.5, 0.2382, 0.7372], ["O", "8f", 0.2539, 0.2497, 0.7497]], "relaxed_in": "r²SCAN", "starting_structure": "a guess, made by putting other elements into another crystal's structure, and relaxing or resizing it with learned potentials", "slab": {"atoms": 200, "thickness_A": 20.2, "surface_cell": {"a": 8.33, "b": 16.96, "gamma": 90.0}}}, "values": {"mean_surface_energy_J_per_m2": null, "ionisation_energy_eV": null, "electron_affinity_eV": null}, "ground_state": {"method": "r²SCAN", "program": "dft", "energy_above_hull_meV_per_atom": 2, "magnetic_order": "none"}, "notes_on_the_results": {"notes": ["Those differ slightly, which adds to the error of any difference between the runs, and can by itself fail a check.", "As cut, the slab has an electric field inside, from a polar cut or from charge that passes between its sides, and it wasn't relaxed. Another termination of this face needn't have one. Such a field tilts a slab's levels, and makes its energy depend on its thickness. So its figures are unreliable, and none is given as a value."], "on_the_method": {"known_error": "None applies, since it gives no value."}}, "run_times": {"this_property": ["The learned potential PET-OMat, first guess at the structure, which DFT may not use (20 atoms): 7 s on 4 vCPUs (AMD EPYC).", "The learned potential PET-OMat, screening and relaxations of candidate slabs, 4 runs (at most 128 atoms): from 78 s (1 face) to 8.5 min (14 faces) on 16 vCPUs, summing to 15 min.", "r²SCAN single point, 22 runs: from 16 s (40 atoms, 25 k-points, cell with vacuum) to 19 min (100 atoms, 52 k-points, cell with vacuum) on 16 vCPUs, summing to 1.9 h.", "r²SCAN single point, 8 runs (20 atoms): from 18 s (9 k-points, cell with vacuum) to 89 s (60 k-points) on 4 vCPUs (Intel Xeon), summing to 7.5 min.", "r²SCAN single point, 2 runs (200 atoms, 28 k-points, cell with vacuum): 22 to 23 min each on 32 vCPUs (Intel Xeon).", "r²SCAN relaxation in a fixed cell, 6 runs (cell with vacuum): from 15 s (20 atoms, 16 k-points, 7 steps) to 3.4 min (100 atoms, 4 k-points, 8 steps) on 16 vCPUs (Intel Xeon), summing to 5.8 min.", "r²SCAN single point with band energies, 3 runs (cell with vacuum): from 60 s (40 atoms, 25 k-points, bands at 34 k-points) to 7.5 min (100 atoms, 10 k-points, bands at 26 k-points) on 16 vCPUs (Intel Xeon), summing to 10 min.", "r²SCAN single point with band energies (20 atoms, 32 k-points, bands at 1 k-point): 36 s on 4 vCPUs (Intel Xeon).", "HSE06 single point with band energies (20 atoms, 32 k-points, bands at 1 k-point): 16 s on 16 vCPUs (AMD EPYC).", "HSE06 single point, 3 runs (cell with vacuum): from 29 s (20 atoms, 9 k-points) to 2.7 min (60 atoms, 3 k-points) on 16 vCPUs, summing to 3.7 min.", "r²SCAN single point, 2 runs (100 atoms, cell with vacuum): 11 min (10 k-points) and 39 min (52 k-points) on 16 vCPUs (Intel Xeon).", "Together these used 77 vCPU-hours.", "These runs were for 9 cuts of its faces together."]}}